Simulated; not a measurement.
{"formula": "SrIn2As2O7", "space_group": "R32", "property": "orbital make-up of the electronic states", "method": {"name": "r²SCAN, with Löwdin's projections of the states", "program": "our DFT code", "known_error": "In our tests on 61 crystals, our DFT code and VASP agreed within 0.05 eV on a centre and 1 point on a share nine times in ten, but another choice of orbitals often changes a share by 10 to 60% of itself, and typically moves a centre by 0.1 eV, or by 0.3 for an early metal's d and 0.7 for a metal's p."}, "notes": ["Our DFT code projects the states on free atoms' orbitals, made orthogonal by Löwdin's method, and our own script averages over energy, so counts and shares are approximate.", "A shell's centre is the mean energy of the middle 80% of its filled states, over all its element's atoms, and its marks are the means around their 10% and 90% points. Its count includes its share of the bonds, so a formally empty shell has one too.", "What a shell has below the lowest energy that is counted, as in the 2s bands of N, O and F, is left out, so its count can be short.", "Energies are from the valence-band top, and states are counted down to −12 eV, or −17 for In 5s and As 4s. A shell may have gaps between its marks, so its centre is a mean and needn't be a level. Weight in a distant band can pull a mark far out, and the centre too.", "The shares of the highest filled and the lowest empty state are means over any states that are degenerate with them. Those within 0.3 eV can differ, since a flatter band nearby can outweigh that state.", "The rest of the states lies in shells that aren't named, such as most elements' outer s, or in no orbital, as between the atoms. Most metals' empty p shells aren't projected on, so their neighbours' counts and shares take in part of that weight.", "The empty d shell of Sr is projected on for the shares, and not for the counts.", "The d shell of Sr is wide enough to take in part of the neighbours' states, so its weight in the filled states can be too high.", "These states are calculated without spin–orbit coupling, which would split In 5p.", "The remaining notes are on the crystal's structure and ground state.", "The gap in r²SCAN is typically 20 to 30% too narrow, by our tests."], "structure": {"cell": {"a": 5.479, "c": 26.031}, "sites": [["Sr", "3a", 0, 0, 0], ["In", "6c", 0, 0, 0.4248], ["As", "6c", 0, 0, 0.2395], ["O", "3b", 0, 0, 0.5], ["O", "18f", 0.0412, 0.3936, 0.94]], "relaxed_in": "r²SCAN", "starting_structure": "a guess, made by putting other elements into a known structure and scaling its cell"}, "values": {"filled_shells": {"In 5s": {"electrons_per_atom": 0.6, "centre_eV": -5.26, "lower_mark_eV": -6.7, "upper_mark_eV": -3.2}, "In 5p": {"electrons_per_atom": 0.8, "centre_eV": -3.14, "lower_mark_eV": -5.4, "upper_mark_eV": -1.1}, "As 4s": {"electrons_per_atom": 1.3, "centre_eV": -6.75, "lower_mark_eV": -9.4, "upper_mark_eV": -0.2}, "As 4p": {"electrons_per_atom": 1.7, "centre_eV": -3.62, "lower_mark_eV": -5.4, "upper_mark_eV": -0.3}, "O 2p": {"electrons_per_atom": 5.0, "centre_eV": -2.67, "lower_mark_eV": -5.6, "upper_mark_eV": -0.6}}, "shares_within_0.3_eV_of_the_valence_band_top_percent": {"O 2p": 68, "As 4p": 15, "As 4s": 13, "Sr 4d": 1, "the rest": 2}, "shares_within_0.3_eV_of_the_conduction_band_bottom_percent": {"In 5s": 36, "O 2p": 21, "As 4p": 17, "In 5p": 4, "Sr 4d": 3, "As 4s": 1, "the rest": 19}, "shares_of_the_highest_filled_state_percent": {"O 2p": 71, "As 4p": 13, "As 4s": 11, "Sr 4d": 2, "the rest": 2}, "shares_of_the_lowest_empty_state_percent": {"In 5s": 42, "As 4p": 14, "O 2p": 10, "As 4s": 1, "the rest": 33}}, "ground_state": {"method": "r²SCAN", "program": "our DFT code", "energy_above_hull_meV_per_atom": 146, "magnetic_order": "none"}, "run_times": {"this_property": ["Our DFT code, r²SCAN single point with density of states, 2 runs (12 atoms, 6×6×6 k-mesh, 12×12×12 k-mesh for the density of states): 42 to 48 s each on 16 vCPUs (AMD EPYC).", "Of these, the runs added for the analysis of the shells (methods run: r²SCAN) used 11 vCPU-minutes.", "Of these, the runs added for the analysis of the band edges (methods run: r²SCAN) used 13 vCPU-minutes.", "A calculation may also rest on runs that weren't added for it."]}}